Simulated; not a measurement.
{"series": "Wet etching by HF₂⁻, with 3 further water molecules: Si(GeH₃)–H, with H or OH on the centre", "what_changes": "the number of OH groups on the centre", "about": "These values are gathered from the members' own records, and the series may have further members that aren't given here. A pair of members is compared in the methods that have both. The methods disagree on it if two put it in opposite orders, each by more than any stated margin, and it's otherwise too close to tell if one is within that margin. Signs are counted likewise. A percentage is null where the mean size is within the margin. Agreement between methods doesn't show that they're right.", "quantities": [{"quantity": "the free-energy barrier at 25 °C, in kJ/mol, as the largest rise from the separate reactants, their complex or an intermediate", "methods_and_checks": ["Each cluster is a free molecule, whose name gives the bond that breaks after a dash, or as atoms 1 and 2 of its SMILES, and one step's rate isn't a film's etch rate. The functionals' values are def2-TZVPD single points by PySCF 2.15.1, in SMD water unless another continuum is named, on B3LYP-D4's structures, which a learned potential proposed, and with B3LYP-D4's vibrations. Any CCSD(T) is Psi4 1.11's DLPNO, with MP2's correction to the basis limit and ωB97M-V's solvation. The separate reactants are the cluster alone, and the etchant with its waters, each at 1 mol/L but for water, which is pure. Every method's barrier is along the path whose top is the lowest found by ωB97M-V, though it may start from a minimum beside that path, and every method's highest free energy is on that same path, which needn't be the lowest by the other methods. These calculations missed their check against measurements. ωB97M-V's barriers are 13 kJ/mol (17%) off on average for molecules in water, and order 49 of 53 clearly different pairs rightly, but its differences are about as far off as the measured ones are large. Against films' etch rates it's 27 kJ/mol (30%) off for Si, Ge and their compounds, and 44 (54%) too low for metals' oxides. It orders only 24 of 35 clear pairs of films rightly, and wrongly makes nitride faster than silica in dilute HF, and Ge slower than Si in H₂O₂."], "members": [{"member": "SiH₂(GeH₃)–H", "note": "Associative.", "ωB97M-V": 82.9, "PBE0-D3(BJ)": 79.1, "r²SCAN-D4": 68.9, "LC-ωPBE-D3(BJ)": 88.2, "CCSD(T)": 93.6, "ωB97M-V in C-PCM": 80.6}, {"member": "SiH(GeH₃)(OH)–H", "note": "Associative.", "ωB97M-V": 67.5, "LC-ωPBE-D3(BJ)": 72.8, "CCSD(T)": 77.8, "ωB97M-V in C-PCM": 59.5}, {"member": "Si(GeH₃)(OH)₂–H", "note": "Associative.", "ωB97M-V": 64.0, "r²SCAN-D4": 50.0, "LC-ωPBE-D3(BJ)": 72.2, "ωB97M-V in C-PCM": 58.2}]}, {"quantity": "the path's highest free energy above the separate reactants at 25 °C, in kJ/mol", "methods_and_checks": ["Each cluster is a free molecule, whose name gives the bond that breaks after a dash, or as atoms 1 and 2 of its SMILES, and one step's rate isn't a film's etch rate. The functionals' values are def2-TZVPD single points by PySCF 2.15.1, in SMD water unless another continuum is named, on B3LYP-D4's structures, which a learned potential proposed, and with B3LYP-D4's vibrations. Any CCSD(T) is Psi4 1.11's DLPNO, with MP2's correction to the basis limit and ωB97M-V's solvation. The separate reactants are the cluster alone, and the etchant with its waters, each at 1 mol/L but for water, which is pure. Every method's barrier is along the path whose top is the lowest found by ωB97M-V, though it may start from a minimum beside that path, and every method's highest free energy is on that same path, which needn't be the lowest by the other methods. These calculations missed their check against measurements. ωB97M-V's barriers are 13 kJ/mol (17%) off on average for molecules in water, and order 49 of 53 clearly different pairs rightly, but its differences are about as far off as the measured ones are large. Against films' etch rates it's 27 kJ/mol (30%) off for Si, Ge and their compounds, and 44 (54%) too low for metals' oxides. It orders only 24 of 35 clear pairs of films rightly, and wrongly makes nitride faster than silica in dilute HF, and Ge slower than Si in H₂O₂."], "members": [{"member": "SiH₂(GeH₃)–H", "ωB97M-V": 82.9, "PBE0-D3(BJ)": 79.1, "r²SCAN-D4": 68.9, "LC-ωPBE-D3(BJ)": 88.2, "CCSD(T)": 93.6, "ωB97M-V in C-PCM": 80.6}, {"member": "SiH(GeH₃)(OH)–H", "ωB97M-V": 67.5, "LC-ωPBE-D3(BJ)": 72.8, "CCSD(T)": 77.8, "ωB97M-V in C-PCM": 59.5}, {"member": "Si(GeH₃)(OH)₂–H", "ωB97M-V": 64.0, "r²SCAN-D4": 50.0, "LC-ωPBE-D3(BJ)": 72.2, "ωB97M-V in C-PCM": 58.2}]}]}